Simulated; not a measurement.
{"formula": "ScAgGa2", "space_group": "Cmcm", "property": "orbital make-up of the electronic states", "method": {"name": "r²SCAN, with Löwdin's projections of the states", "program": "our DFT code", "known_error": "In our tests on 61 crystals, our DFT code and VASP agreed within 0.05 eV on a centre and 1 point on a share nine times in ten, but another choice of orbitals often changes a share by 10 to 60% of itself, and typically moves a centre by 0.1 eV, or by 0.3 for an early metal's d and 0.7 for a metal's p."}, "notes": ["Our DFT code projects the states on free atoms' orbitals, made orthogonal by Löwdin's method, and our own script averages over energy, so counts and shares are approximate.", "A shell's centre is the mean energy of the middle 80% of its filled states, over all its element's atoms, and its marks are the means around their 10% and 90% points. Its count includes its share of the bonds, so a formally empty shell has one too.", "Energies are from the Fermi level, and states are counted down to −12 eV, or −17 for Sc 3d, Ga 4s and Ga 4p. A shell may have gaps between its marks, so its centre is a mean and needn't be a level. Weight in a distant band can pull a mark far out, and the centre too.", "Densities of states are of both spins, and are converged to about 5%, except beside narrow peaks and in dips. Those at the Fermi level are averaged over about 0.1 eV, so beside a steep edge they take in its tail.", "The rest of the states lies in shells that aren't named, such as most elements' outer s, or in no orbital, as between the atoms. Most metals' empty p shells aren't projected on, so their neighbours' counts and shares take in part of that weight.", "The d shell of Sc is wide enough to take in part of the neighbours' states, so its weight in the filled states and at the Fermi level can be too high."], "caution": "The crystal's structure or ground state is in some doubt; see the notes after the results.", "values": {"filled_shells": {"Sc 3d": {"electrons_per_atom": 1.8, "centre_eV": -1.89, "lower_mark_eV": -6.2, "upper_mark_eV": -0.2}, "Ag 4d": {"electrons_per_atom": 9.7, "centre_eV": -5.83, "lower_mark_eV": -6.7, "upper_mark_eV": -4.7}, "Ga 4s": {"electrons_per_atom": 1.1, "centre_eV": -7.02, "lower_mark_eV": -9.7, "upper_mark_eV": -2.3}, "Ga 4p": {"electrons_per_atom": 2.5, "centre_eV": -3.35, "lower_mark_eV": -7.6, "upper_mark_eV": -0.9}}, "states_at_the_fermi_level_per_eV_per_atom": 0.39, "mean_states_per_eV_per_atom_in_ranges_from_the_fermi_level": {"−1.5 to 0 eV": 0.43, "−0.3 to 0 eV": 0.39, "0 to 0.3 eV": 0.39, "0 to 1.5 eV": 0.5}, "shares_at_the_fermi_level_percent": {"Sc 3d": 51, "Ga 4p": 31, "Ga 4s": 7, "Ag 4d": 5, "the rest": 5}, "states_at_the_fermi_level_per_eV_per_atom_of_its_element": {"Sc 3d": 0.8, "Ag 4d": 0.085, "Ga 4s": 0.053, "Ga 4p": 0.24}}, "structure": {"cell": {"a": 4.311, "b": 10.235, "c": 6.441}, "sites": [["Sc", "4c", 0, 0.0843, 0.25], ["Ag", "4c", 0, 0.7956, 0.25], ["Ga", "8f", 0, 0.3822, 0.0486]], "relaxed_in": "r²SCAN", "starting_structure": "a guess, made by putting other elements into a known structure and scaling its cell"}, "ground_state": {"method": "r²SCAN", "program": "our DFT code", "energy_above_hull_meV_per_atom": 60, "magnetic_order": "none"}, "notes_on_the_results": {"notes": ["Within 1.5 eV of the Fermi level the density of states, per eV and atom and averaged over about 0.1 eV, is highest (0.81) at +1.30 eV. Within 1.5 eV of the Fermi level it is lowest (0.30) at −0.45 eV.", "The remaining notes are on the crystal's structure and ground state.", "Another structure of this formula, one built by analogy with a form of TbAgGa₂, in space group Pnma, lies 55 meV per atom below the crystal."]}, "run_times": {"this_property": ["Our DFT code, r²SCAN single point with density of states (8 atoms, 486 k-points, 2,890-point k-mesh for the density of states): 37 s on 16 vCPUs (Intel Xeon)."]}}